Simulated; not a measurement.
{"material": "amorphous Si₅₈Ta₃₂Mg₁₀ oxide", "family": "silicate, aluminate and oxynitride glasses", "design": {"Al": 0, "Mg": 10, "Sr": 0, "La": 0, "Y": 0, "Sc": 0, "Ta": 32, "Ti": 0, "nitrogen": 0}, "nominal_atomic_percent": {"Si": 18.95, "Ta": 10.46, "Mg": 3.27, "O": 67.32}, "method": "One small cell of this glass, which a learned potential quenched from the melt. r²SCAN in the DFT code relaxed the atoms without spin, in a cell whose volume the potential had set, and HSE06 was run on the result. A gap lies between a cell's highest filled and lowest empty levels at Γ, so tail and defect states count. The formation energy is from the elements' crystals and O₂ and N₂ molecules, with no correction. The quench is many orders of magnitude faster than any real melt's, and the glass has no hydrogen or pores, so a deposited film may be denser or lighter. This composition may crystallise or unmix when it is really melted.", "check_against_measurements": "None of these values has been checked against measurements.", "atoms_in_the_cell": {"Mg": 3, "O": 53, "Si": 15, "Ta": 8}, "shows_crystalline_order": false, "formation_energy_ev_per_atom": -2.92, "r2scan_gap_ev": 4.21, "hse06_gap_ev": 5.356, "relaxation": {"converged": true, "steps": 10, "energy_change_ev": -0.19, "largest_force_left_ev_per_angstrom": 0.03}, "structure_from_the_learned_potential": {"cubic_cell_side_angstrom": 10.607, "positions_angstrom": {"Mg": [[7.528, 9.893, 3.148], [7.811, 2.214, 3.443], [8.31, 2.121, 0.78]], "O": [[2.847, 1.78, 3.78], [5.923, 6.182, 8.555], [7.015, 6.388, 1.461], [0.432, 9.248, 1.818], [3.085, 7.826, 2.036], [0.679, 5.661, 2.374], [4.393, 10.196, 10.219], [6.0, 8.775, 1.961], [1.395, 1.12, 1.688], [7.161, 0.67, 4.485], [0.581, 3.131, 8.329], [9.472, 8.292, 6.323], [4.395, 7.543, 10.263], [5.174, 1.796, 8.882], [9.634, 2.471, 2.523], [0.109, 5.573, 9.106], [1.296, 7.257, 0.182], [4.233, 4.13, 7.666], [0.76, 7.781, 4.013], [9.412, 5.965, 4.185], [8.355, 9.659, 8.379], [8.529, 1.475, 9.627], [8.518, 3.651, 4.633], [5.235, 8.801, 8.146], [6.637, 2.594, 1.887], [9.428, 9.611, 3.79], [1.835, 5.071, 7.104], [5.074, 4.003, 0.228], [10.483, 0.479, 8.081], [5.655, 0.332, 6.686], [4.825, 4.207, 3.006], [7.636, 7.897, 3.658], [2.484, 4.49, 9.621], [1.815, 2.024, 6.185], [8.904, 4.608, 1.581], [5.222, 6.733, 3.417], [2.669, 1.93, 9.356], [8.564, 0.386, 1.847], [9.32, 6.932, 0.297], [7.741, 4.651, 7.182], [3.672, 6.766, 7.654], [3.83, 5.36, 5.304], [0.441, 0.907, 4.251], [0.848, 3.549, 4.21], [3.918, 2.244, 1.485], [8.242, 7.028, 8.142], [8.199, 1.162, 6.938], [2.857, 0.01, 7.695], [10.459, 8.165, 8.806], [7.832, 5.034, 9.847], [3.628, 10.361, 2.178], [6.444, 2.731, 5.863], [6.408, 5.161, 4.987]], "Si": [[1.249, 4.58, 8.559], [6.864, 1.155, 6.012], [2.923, 1.21, 2.249], [7.433, 5.682, 8.404], [6.496, 7.336, 2.652], [0.012, 6.98, 9.891], [1.486, 2.103, 4.603], [3.426, 5.345, 6.894], [9.119, 8.335, 7.918], [8.264, 5.737, 0.641], [7.354, 4.072, 5.709], [4.795, 7.337, 8.691], [8.844, 0.625, 8.342], [5.017, 5.313, 4.185], [5.176, 3.272, 1.706]], "Ta": [[10.366, 0.35, 2.539], [1.261, 7.516, 2.104], [4.047, 3.298, 9.377], [1.46, 1.451, 7.939], [4.608, 0.023, 8.295], [9.549, 7.865, 4.522], [4.312, 8.959, 1.036], [10.041, 4.402, 3.219]]}}, "structure_relaxed_by_dft": {"cubic_cell_side_angstrom": 10.607, "positions_angstrom": {"Mg": [[7.547, 9.907, 3.152], [7.824, 2.234, 3.433], [8.3, 2.134, 0.767]], "O": [[2.83, 1.752, 3.755], [5.894, 6.132, 8.58], [7.015, 6.399, 1.46], [0.497, 9.244, 1.837], [3.086, 7.792, 2.051], [0.654, 5.635, 2.384], [4.572, 10.163, 10.229], [5.974, 8.76, 1.972], [1.344, 1.151, 1.688], [7.199, 0.692, 4.486], [0.552, 3.136, 8.24], [9.497, 8.277, 6.343], [4.369, 7.542, 10.254], [5.084, 1.812, 8.925], [9.635, 2.463, 2.519], [0.057, 5.584, 9.048], [1.281, 7.215, 0.177], [4.198, 4.098, 7.681], [0.696, 7.75, 3.973], [9.381, 5.976, 4.182], [8.36, 9.7, 8.359], [8.514, 1.506, 9.603], [8.541, 3.658, 4.637], [5.223, 8.748, 8.117], [6.615, 2.596, 1.883], [9.449, 9.609, 3.773], [1.812, 5.069, 7.053], [5.03, 4.042, 0.257], [10.537, 0.481, 8.163], [5.791, 0.341, 6.748], [4.825, 4.167, 3.046], [7.635, 7.915, 3.647], [2.433, 4.521, 9.558], [1.848, 2.008, 6.165], [8.86, 4.588, 1.615], [5.227, 6.702, 3.427], [2.563, 1.989, 9.406], [8.568, 0.381, 1.834], [9.336, 6.901, 0.323], [7.775, 4.697, 7.185], [3.65, 6.733, 7.66], [3.836, 5.334, 5.314], [0.408, 0.914, 4.255], [0.846, 3.542, 4.212], [3.89, 2.246, 1.455], [8.198, 7.077, 8.201], [8.325, 1.193, 6.9], [2.961, 0.074, 7.734], [10.444, 8.184, 8.833], [7.832, 5.036, 9.857], [3.558, 10.355, 2.075], [6.502, 2.74, 5.902], [6.422, 5.154, 5.004]], "Si": [[1.201, 4.594, 8.499], [6.959, 1.176, 6.018], [2.881, 1.215, 2.215], [7.43, 5.691, 8.42], [6.495, 7.325, 2.664], [10.599, 6.966, 9.88], [1.477, 2.091, 4.593], [3.408, 5.319, 6.893], [9.115, 8.353, 7.927], [8.262, 5.724, 0.658], [7.393, 4.084, 5.725], [4.779, 7.305, 8.68], [8.883, 0.657, 8.34], [5.027, 5.284, 4.208], [5.155, 3.271, 1.711]], "Ta": [[10.36, 0.351, 2.544], [1.27, 7.512, 2.077], [3.98, 3.314, 9.419], [1.478, 1.481, 7.935], [4.706, 0.006, 8.289], [9.539, 7.855, 4.523], [4.317, 8.945, 1.005], [10.045, 4.4, 3.226]]}}, "run_times": ["a learned potential's quench at 7 K/ps in LAMMPS, 4 melts to a run, 4 runs (401 atoms): 3,547 to 3,625 s each on 4 vCPUs (AMD EPYC).", "a learned potential's quench of 6 small cells in LAMMPS (79 atoms): 180 s on 4 vCPUs (AMD EPYC).", "r²SCAN relaxation, 6 runs (77 to 79 atoms): 29 to 68 s each on 16 vCPUs (AMD EPYC, Intel Xeon).", "r²SCAN single point, 6 runs (77 to 79 atoms): 5 to 9 s each on 16 vCPUs (AMD EPYC, Intel Xeon).", "HSE06 single point, 6 runs (77 to 79 atoms): 16 to 26 s each on 16 vCPUs (AMD EPYC, Intel Xeon)."]}